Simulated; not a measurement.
{"material": "Cmce CoGe₂(201) on P-43m Cu₃NbS₄(110)", "family": "metals on semiconductors and insulators", "design": {"substrate": "Cu3NbS4", "film": "CoGe2", "fit": 1}, "method": "One abrupt interface between two stoichiometric slabs in vacuum, at 0 K, with the film strained to the substrate. Indices are on the axes of each space group's standard setting. Each crystal was relaxed beforehand in r²SCAN+rVV10 in VASP. The learned potential PET-MAD ranked its faces and endings, and with D3 chose the arrangement, and but for magnetic metals and some other magnets set the film's thinning and inner displacements and each slab's far face, which DFT holds as they are. r²SCAN+rVV10 in our DFT code (PAW, 480 eV, dipole correction) relaxed up to 6 Å on each side of the interface, and the same atoms of each slab alone, for up to three pairs of endings. The values are those of the pair with the highest work of separation less the cost of its two cuts, which is the potential's less what the bare slabs gain in DFT. That pair's bare substrate is then looked up in a table, made once beforehand, of the slabs that this library's calculations relaxed for the same cut of that face. The lowest in the same cell and on the same k-mesh is taken, unless one on another mesh, or in a smaller cell that tiles this one, is clearly lower. Any with more paired anions is passed over. The table's slab is run as it stands, in this cell and on this k-mesh, and here it's 0.14 J/m² lower than the search's own. So the work of separation, the substrate's bare levels and the dipole are that slab's. The bare film is the search's own, and may not be its lowest. The field that carries the joined cell's band edges to the interface is still fitted with the search's own slab. Band edges are those of the unstrained bulk crystals in HSE06, plus any spin–orbit shift, lined up by the atoms' potentials in each slab's middle, and followed to the interface along any field there. The spin–orbit shifts of Cu₃NbS₄ are from r²SCAN in VASP.", "check_against_measurements": {"summary": "The barriers were compared with published measurements on 249 pairs, whatever face was measured and with a pair's two barriers related by its measured gap, and were 0.45 eV off for electrons and 0.53 for holes (root mean square), with the largest misses on wide gaps. Their differences between two substrates under one metal beat predicting none, though for electrons only narrowly without the gaps of over 5 eV, but those between two metals on one substrate didn't: they were 0.44 eV off against 0.38, though 70% of those measured at 0.2 eV or more had the right sign. The works were compared with those of 62 pairs, mostly from liquid drops on ceramics or glass and then raised by 28% (the median by which the solid metals' calculated surface energies exceed their liquids' measured surface tensions), and were 0.76 J/m² too high on average, most of all on nitrides, SiC and diamond, and their differences were worse than predicting none (1.04 against 0.54 J/m²). The dipole is unchecked. Where two metals' barriers were calculated to differ by 0.65 eV or more, the measured difference was typically a third of that, so a ranking of metals is the calculation's, and may not hold in real contacts. The 25 electron barriers that were calculated at 0.6 eV or less, with 1.5 eV or more for holes, were 0.5 eV too low on average. About a fifth of the library was added after this comparison: most of its magnets, ordered alloys and semimetals, every crystal of over 24 atoms, and those with Pr, Nd or a noble gas. Eleven electron barriers with those metals, seven of them Cr's, were then 0.77 eV off, or 0.43 without Cr on BN, which was 2.2 eV too low. Three more were stopped unfinished.", "properties": {"electron barrier": {"bar": "missed, with an error in a change of substrate of 0.63 eV, against a bar of 0.40 and 1.31 for predicting no change", "least_change_taken_as_resolved": "0.65 eV"}, "hole barrier": {"bar": "missed, with an error in a change of substrate of 0.80 eV, against a bar of 0.40 and 1.71 for predicting no change", "least_change_taken_as_resolved": "0.8 eV"}}, "failed": {"a barrier's change between two metals on one substrate": "an error of 0.44 eV, against a bar of 0.40 and 0.38 for predicting no change", "work of separation": "an error in a change of 1.04 J/m², against a bar of 0.45 and 0.54 for predicting no change"}}, "known_limit": "Against measurements of liquid metals on crystals with a gap, this method's works of separation did worse than predicting no change. They are those of ideal, clean faces, and can be many times the measured ones, above all on diamond, SiC and nitrides.", "warnings": ["Nothing tests how far the two crystals would react in time, or whether this interface could be grown. Other faces, endings or oxygen contents can give very different values."], "caution": "Some of these results are doubtful; see the notes after them.", "substrate": {"formula": "Cu3NbS4", "space_group": "P-43m", "lattice_lengths_A": [5.448, 5.448, 5.448], "face": "(110)", "cells_in_the_ending": 1, "outer_planes_before_relaxing": "CuS, CuNbS₂ at 1.9 Å (the cut goes through a plane of Cu₂S₂, and leaves it partly filled, with CuS)", "on_the_relaxed_bare_face": "each element's outermost atom lies at a depth of 0.0 Å for S, 1.7 Å for Nb and 1.8 Å for Cu", "hse06_gap_eV": 2.58, "r2scan_rvv10_gap_without_spin_orbit_coupling_eV": 1.81, "spin_orbit_coupling_included": true, "bare_ionisation_energy_eV": 7.41, "bare_electron_affinity_eV": 4.83}, "film": {"formula": "CoGe2", "space_group": "Cmce", "lattice_lengths_A": [10.748, 5.582, 5.584], "face": "(201)", "cells_in_the_ending": 1, "outer_planes_before_relaxing": "CoGe, CoGe₂ at 0.4 Å, Ge at 0.7 Å, CoGe at 2.1 Å", "on_the_relaxed_bare_face": "each element's outermost atom lies at a depth of 0.0 Å for Ge and 0.4 Å for Co", "note": "The lattice lengths are the unstrained crystal's, and the bare levels the strained film's.", "bare_work_function_eV": 4.82}, "fit": "2 cells of CoGe₂(201) on 2 of Cu₃NbS₄(110), with [010] along [001], in 83.9 Å² and 152 atoms; the film is strained by −0.6% and −2.4% in the plane and +1.4% along its normal", "values": {"electron_barrier_eV": 1.24, "hole_barrier_eV": 1.34, "work_of_separation_J_per_m2": 0.82, "shortest_distance_across_A": 2.18, "interface_dipole_eV": -1.26}, "standard_errors": {}, "definitions": {"electron_barrier_eV": "The substrate's conduction edge less the Fermi level.", "hole_barrier_eV": "The Fermi level less the substrate's valence edge.", "work_of_separation_J_per_m2": "The energy to part the interface into two relaxed slabs, with the film still strained.", "shortest_distance_across_A": "The shortest distance between an atom of the substrate and one of the film.", "interface_dipole_eV": "How far joining raises the film's levels against the substrate's, from where a common vacuum level puts them."}, "search": ["the learned potential PET-MAD, with D3's dispersion, relaxed 32 placings, and has a work of separation of 0.99 J/m² for this one, against its own bare slabs", "Cu₃NbS₄ ends, before relaxing and in one cell of its face, in CuS, CuNbS₂ at 1.9 Å (the cut goes through a plane of Cu₂S₂, and leaves it partly filled, with CuS)", "CoGe₂ ends, before relaxing and in one cell of its face, in CoGe, CoGe₂ at 0.4 Å, Ge at 0.7 Å, CoGe at 2.1 Å"], "other_endings": [], "bonding": "shortest distance across 2.18 Å (Co–S, the film's atom first); contacts within 1.17 times their covalent radii and 0.7 Å of both atoms' shortest: Co–S 2.4 per nm² at 2.18–2.21 Å, Ge–Cu 4.8 per nm² at 2.33–2.50 Å, Ge–S 1.2 per nm² at 2.47 Å, Co–Cu 3.6 per nm² at 2.52–2.81 Å", "structure": {"cell_A": [[5.448, 0.0, 0.0], [0.0, 15.409, 0.0], [0.0, 0.0, 44.8]], "symbols": "Cu S Cu Nb S S S Cu Cu S Cu Nb S S S Cu Cu S Cu Nb S S S Cu Cu S Cu Nb S S S Cu Cu S Cu Nb S S S Cu Cu S Cu Nb S S S Cu Cu S Cu Nb S S S Cu Cu S Cu Nb S S S Cu Cu S Cu Nb S S S Cu Cu S Cu Nb S S S Cu Ge Co Ge Ge Co Ge Ge Co Ge Ge Co Ge Ge Co Ge Ge Co Ge Ge Co Ge Ge Co Ge Ge Co Ge Ge Co Ge Ge Co Ge Ge Co Ge Ge Co Ge Ge Co Ge Ge Co Ge Ge Co Ge Ge Co Ge Ge Co Ge Ge Co Ge Ge Co Ge Ge Co Ge Ge Co Ge Ge Co Ge Ge Co Ge", "substrate_atoms": 80, "positions_from_the_learned_potential_A": [[2.97, 5.98, 7.36], [4.18, 4.19, 6.92], [0.01, 3.94, 8.85], [2.74, 3.85, 8.74], [1.4, 5.81, 8.92], [1.36, 2.04, 8.81], [4.03, 3.81, 10.66], [2.67, 1.93, 10.71], [2.77, 5.74, 10.77], [4.06, 0.0, 10.78], [0.0, 0.0, 12.66], [2.72, 0.0, 12.66], [1.39, 1.89, 12.66], [1.39, 5.82, 12.66], [4.06, 0.0, 14.55], [2.72, 5.78, 14.59], [2.72, 1.93, 14.59], [4.06, 3.85, 14.63], [0.0, 3.85, 16.52], [2.72, 3.85, 16.52], [1.39, 5.74, 16.52], [1.39, 1.96, 16.52], [4.06, 3.85, 18.4], [2.72, 1.93, 18.44], [2.72, 5.78, 18.44], [4.06, 0.0, 18.48], [0.0, 0.0, 20.37], [2.72, 0.0, 20.37], [1.39, 1.89, 20.37], [1.39, 5.82, 20.37], [4.05, 15.39, 22.26], [2.85, 5.71, 22.19], [2.77, 1.94, 22.25], [4.14, 3.81, 22.22], [0.22, 3.88, 23.9], [2.92, 3.83, 24.2], [1.6, 5.76, 24.09], [1.53, 2.02, 24.17], [4.5, 4.16, 25.87], [2.93, 6.0, 25.92], [2.97, 13.69, 7.36], [4.18, 11.9, 6.92], [0.01, 11.64, 8.85], [2.74, 11.55, 8.74], [1.4, 13.51, 8.92], [1.36, 9.74, 8.81], [4.03, 11.52, 10.66], [2.67, 9.63, 10.71], [2.77, 13.44, 10.77], [4.06, 7.7, 10.78], [0.0, 7.7, 12.66], [2.72, 7.7, 12.66], [1.39, 9.59, 12.66], [1.39, 13.52, 12.66], [4.06, 7.7, 14.55], [2.72, 13.48, 14.59], [2.72, 9.63, 14.59], [4.06, 11.56, 14.63], [0.0, 11.56, 16.52], [2.72, 11.56, 16.52], [1.39, 13.44, 16.52], [1.39, 9.67, 16.52], [4.06, 11.56, 18.4], [2.72, 9.63, 18.44], [2.72, 13.48, 18.44], [4.06, 7.7, 18.48], [0.0, 7.7, 20.37], [2.72, 7.7, 20.37], [1.39, 9.59, 20.37], [1.39, 13.52, 20.37], [4.07, 7.72, 22.25], [2.68, 13.47, 22.32], [2.63, 9.63, 22.35], [3.88, 11.54, 22.45], [5.37, 11.45, 24.11], [2.59, 11.54, 24.41], [1.16, 13.41, 24.04], [1.33, 9.66, 24.24], [4.2, 11.23, 26.14], [1.67, 13.89, 26.11], [4.27, 11.15, 37.88], [2.8, 9.37, 37.54], [1.34, 7.43, 37.65], [4.15, 7.39, 37.63], [0.0, 13.15, 37.43], [1.66, 11.48, 37.38], [3.55, 12.91, 36.04], [0.0, 11.34, 35.6], [1.39, 9.37, 35.64], [4.13, 9.36, 35.63], [0.02, 7.4, 35.47], [0.88, 13.6, 35.31], [1.9, 7.15, 34.0], [2.75, 13.33, 33.71], [1.36, 11.37, 33.65], [4.09, 11.38, 33.65], [2.74, 9.4, 33.6], [4.62, 7.9, 33.29], [0.88, 9.18, 32.02], [2.75, 7.66, 31.77], [1.41, 13.37, 31.71], [4.13, 13.36, 31.7], [0.02, 11.4, 31.62], [3.59, 9.91, 31.32], [1.89, 11.15, 29.98], [0.01, 9.66, 29.77], [4.11, 7.69, 29.81], [1.38, 7.7, 29.76], [2.74, 13.39, 29.74], [4.57, 11.83, 29.3], [0.89, 13.24, 28.2], [2.75, 11.87, 27.67], [4.49, 9.21, 27.51], [1.61, 9.71, 27.71], [2.78, 7.67, 27.81], [3.67, 14.03, 27.45], [1.54, 3.44, 37.88], [0.07, 1.66, 37.54], [4.06, 15.14, 37.65], [1.42, 15.09, 37.63], [2.73, 5.45, 37.43], [4.38, 3.78, 37.38], [0.82, 5.21, 36.04], [2.72, 3.64, 35.6], [4.12, 1.66, 35.64], [1.41, 1.66, 35.63], [2.75, 15.11, 35.47], [3.61, 5.9, 35.31], [4.63, 14.85, 34.0], [0.02, 5.62, 33.71], [4.08, 3.66, 33.65], [1.37, 3.67, 33.65], [0.02, 1.69, 33.6], [1.89, 0.2, 33.29], [3.62, 1.46, 32.07], [0.04, 15.34, 31.77], [4.13, 5.67, 31.73], [1.41, 5.67, 31.72], [2.75, 3.72, 31.64], [0.88, 2.18, 31.38], [4.64, 3.41, 30.06], [2.77, 1.95, 29.91], [1.38, 0.02, 29.72], [4.1, 15.37, 29.79], [0.05, 5.65, 29.77], [1.89, 4.08, 29.3], [3.69, 5.56, 28.26], [5.43, 3.98, 27.82], [1.45, 1.91, 27.6], [4.04, 1.88, 27.82], [0.02, 0.0, 27.77], [1.1, 6.08, 27.57]], "relaxed_positions_A": [[2.97, 5.98, 7.36], [4.18, 4.19, 6.92], [0.01, 3.94, 8.85], [2.74, 3.85, 8.74], [1.4, 5.81, 8.92], [1.36, 2.04, 8.81], [4.03, 3.81, 10.66], [2.67, 1.93, 10.71], [2.77, 5.74, 10.77], [4.06, 0.0, 10.78], [0.0, 0.0, 12.66], [2.72, 0.0, 12.66], [1.39, 1.89, 12.66], [1.39, 5.82, 12.66], [4.06, 0.0, 14.55], [2.72, 5.78, 14.59], [2.72, 1.93, 14.59], [4.06, 3.85, 14.63], [0.0, 3.85, 16.52], [2.72, 3.85, 16.52], [1.39, 5.74, 16.52], [1.39, 1.96, 16.52], [4.06, 3.85, 18.4], [2.72, 1.93, 18.44], [2.72, 5.78, 18.44], [4.06, 0.0, 18.48], [0.0, 0.0, 20.37], [2.72, 0.0, 20.37], [1.39, 1.89, 20.37], [1.39, 5.82, 20.37], [4.06, 15.38, 22.25], [2.85, 5.71, 22.2], [2.77, 1.95, 22.24], [4.15, 3.82, 22.19], [0.21, 3.9, 23.91], [2.92, 3.83, 24.19], [1.59, 5.76, 24.09], [1.52, 2.03, 24.14], [4.46, 4.11, 25.88], [2.91, 5.96, 25.94], [2.97, 13.69, 7.36], [4.18, 11.9, 6.92], [0.01, 11.64, 8.85], [2.74, 11.55, 8.74], [1.4, 13.51, 8.92], [1.36, 9.74, 8.81], [4.03, 11.52, 10.66], [2.67, 9.63, 10.71], [2.77, 13.44, 10.77], [4.06, 7.7, 10.78], [0.0, 7.7, 12.66], [2.72, 7.7, 12.66], [1.39, 9.59, 12.66], [1.39, 13.52, 12.66], [4.06, 7.7, 14.55], [2.72, 13.48, 14.59], [2.72, 9.63, 14.59], [4.06, 11.56, 14.63], [0.0, 11.56, 16.52], [2.72, 11.56, 16.52], [1.39, 13.44, 16.52], [1.39, 9.67, 16.52], [4.06, 11.56, 18.4], [2.72, 9.63, 18.44], [2.72, 13.48, 18.44], [4.06, 7.7, 18.48], [0.0, 7.7, 20.37], [2.72, 7.7, 20.37], [1.39, 9.59, 20.37], [1.39, 13.52, 20.37], [4.07, 7.73, 22.24], [2.67, 13.46, 22.32], [2.64, 9.64, 22.35], [3.91, 11.54, 22.45], [5.38, 11.47, 24.13], [2.61, 11.53, 24.42], [1.18, 13.41, 24.06], [1.32, 9.66, 24.21], [4.2, 11.17, 26.14], [1.71, 13.92, 26.12], [4.25, 11.2, 37.92], [2.79, 9.42, 37.58], [1.33, 7.49, 37.69], [4.14, 7.44, 37.67], [-0.01, 13.2, 37.47], [1.65, 11.53, 37.42], [3.53, 12.97, 36.08], [-0.01, 11.4, 35.64], [1.38, 9.42, 35.69], [4.12, 9.42, 35.67], [0.01, 7.46, 35.51], [0.87, 13.66, 35.35], [1.89, 7.2, 34.04], [2.73, 13.38, 33.75], [1.35, 11.42, 33.7], [4.08, 11.43, 33.69], [2.73, 9.45, 33.65], [4.6, 7.95, 33.33], [0.88, 9.2, 32.06], [2.74, 7.7, 31.83], [1.4, 13.39, 31.74], [4.12, 13.38, 31.74], [0.02, 11.41, 31.62], [3.59, 9.93, 31.34], [1.89, 11.16, 30.01], [0.01, 9.68, 29.76], [4.1, 7.69, 29.84], [1.38, 7.71, 29.79], [2.76, 13.36, 29.75], [4.57, 11.84, 29.27], [0.91, 13.25, 28.2], [2.76, 11.84, 27.69], [4.5, 9.16, 27.53], [1.61, 9.71, 27.77], [2.76, 7.66, 27.79], [3.67, 14.01, 27.53], [1.53, 3.49, 37.92], [0.06, 1.71, 37.58], [4.05, 15.19, 37.69], [1.41, 15.15, 37.67], [2.71, 5.5, 37.47], [4.37, 3.83, 37.42], [0.81, 5.26, 36.08], [2.71, 3.69, 35.64], [4.11, 1.71, 35.69], [1.39, 1.71, 35.67], [2.74, 15.16, 35.51], [3.59, 5.95, 35.35], [4.61, 14.9, 34.04], [0.01, 5.68, 33.75], [4.07, 3.72, 33.7], [1.36, 3.73, 33.69], [0.01, 1.75, 33.65], [1.88, 0.25, 33.33], [3.61, 1.48, 32.11], [0.03, 15.37, 31.82], [4.11, 5.69, 31.77], [1.39, 5.7, 31.75], [2.74, 3.74, 31.64], [0.87, 2.21, 31.4], [4.62, 3.43, 30.09], [2.74, 1.95, 29.92], [1.37, 0.01, 29.76], [4.1, 15.38, 29.83], [0.03, 5.66, 29.79], [1.87, 4.1, 29.3], [3.69, 5.57, 28.26], [5.41, 3.97, 27.83], [1.44, 1.92, 27.64], [4.07, 1.88, 27.88], [0.03, 0.0, 27.77], [1.04, 6.11, 27.59]], "largest_force_eV_per_A": 0.059}, "notes_on_the_results": {"warnings": ["Cu₃NbS₄'s bare levels, and so the dipole, are those of its partly filled plane, and may be far from a real surface's. So may the line-up, where the crystals hardly bond.", "The crystals have begun to react or mix, and the values include that. These atoms have lost at least half of their shortest bonds to their own crystal, and are bonded to the other: 1 Cu of Cu₃NbS₄ (from S to Ge).", "Alone, the slab of Cu₃NbS₄ has rearranged, moving an atom of Cu by 3.8 Å. Its bare levels are that slab's, and the work is measured against it.", "The method joins the film to the table's slab again only where under 0.5 J/m² of work is left, so this joined cell is the search's own, and may not be the lowest. A lower one would have a higher work, and could have another line-up and dipole.", "The comparison with measurements had each search's own bare slabs and joined cell, so it doesn't test a work that is found this way."]}, "run_times": ["structure search with the learned potential PET-MAD and D3 (152 atoms): 310 s on 16 vCPUs (AMD EPYC).", "r²SCAN+rVV10 potentials and edges of a bulk crystal in our DFT code (8 atoms): 8 s on 16 vCPUs (Intel Xeon).", "HSE06 band edges of a bulk crystal in our DFT code (8 atoms): 28 s on 16 vCPUs (AMD EPYC).", "r²SCAN+rVV10 relaxation of a slab in our DFT code, 3 runs (72 to 152 atoms): 122 to 629 s each on 16 vCPUs (AMD EPYC).", "r²SCAN+rVV10 single point of a slab in our DFT code, 3 runs (72 to 152 atoms): 61 to 277 s each on 16 vCPUs (AMD EPYC, Intel Xeon).", "r²SCAN+rVV10 single point of the table's slab in our DFT code (80 atoms): 114 s on 16 vCPUs (Intel Xeon).", "HSE06 band edges of Cu₃NbS₄, at listed points and over the zone, in our DFT code (8 atoms): 17 s on 16 vCPUs (AMD EPYC)."]}